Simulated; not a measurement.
{"property": "how strain changes a point defect's energies", "host": "β-Si3N4", "formula": "Si3N4", "defect": "C on a site of N paired with an interstitial H", "symbol": "C_N–H_i", "method": "Plane-wave PAW DFT, in a supercell of 168 sites with one k-point away from Γ, Gaussian smearing of 0.01 eV and no symmetry, at 0 K and without vibrations, dispersion or spin–orbit coupling. Each charge starts from its own lowest site, structure and spin, which a search of many sites, rebonded shapes and random moves had found in r²SCAN and HSE06, without strain and with an older build. HSE06 relaxed the atoms to 0.005 eV/Å without strain, and to 0.01 at each strain of the series. DD-r²SCAN and r²SCAN each moved the atoms again, without strain. Each method has its own lattice and elastic constants, and its cutoff's middle is 510 eV in HSE06, 570 eV in DD-r²SCAN and 570 eV in r²SCAN. DD-r²SCAN is a dielectric-dependent global hybrid on r²SCAN, whose 24.8% of exact exchange is the inverse of r²SCAN's optical permittivity. Each relaxed cell was searched for lower electronic states. A strained one starts from the unstrained structure and magnetic order, so another form may come lower under strain. Dipoles come from the stress less the perfect supercell's, averaged over the defect's own symmetry. Charged formation energies have Kumagai and Oba's correction, with r²SCAN's static permittivity and its slope in the strain. Their dipoles take the band edge's own slope, in place of the program's estimated offset.", "known_error": "Against measurements, and as a share of their mean size, HSE06 missed the volumes of 12 dopants in Si, Ge, GaAs and diamond by 20% on average, the pressure shifts of 16 levels in Si, Ge, GaAs and InP by 19%, and the traceless dipoles of 6 defects in Si and diamond by 26%, with every clear sign right. Most of those levels' shifts are largely the band's own. No other host was checked, and so no oxide or nitride.", "definitions": "Strain and stress are positive in tension. The conventional cell's a lies along x and its b in the plane of x and y, and tensors are listed as xx, yy, zz, yz, xz and xy. The elastic dipole is minus the formation energy's slope in the strain, with the atoms' chemical potentials fixed. The relaxation volume is that energy's slope in the pressure, where 1 Å³ is 6.24 meV/GPa. It's the crystal's change of volume at a fixed number of sites. An atom's listed neighbours are only its nearest, and may leave out bonds that are over about a tenth longer. A charged defect's values depend on where its electrons go, and have the Fermi level tied to the valence band's top unless they name the conduction band. Where a strain splits either edge, dipoles and slopes take its mean, while the series takes the highest valence state and the lowest conduction one. Under biaxial strain the crystal is a film on the named plane with a free face, and under uniaxial stress a bar along the named direction with free sides, both by linear elasticity. Slopes are for the printed orientation under each equivalent plane or direction. The series takes at each sign the one that lowers the energy most, as if the defect could turn. Each charge is oriented and turned by itself, so the difference of two charges' printed slopes needn't be a level's. The values hold only for the printed form and its copies under the host's symmetry. Any form on an unlike site or along an unlike bond wasn't strained, though it can lie close in energy and have slopes of the other sign.", "notes": ["At the charge +2: In the search this pair lay above its separated parts at every Fermi level, so it isn't bound, and would last only while they can't move.", "At the charge -2: In the search this pair lay above its separated parts at every Fermi level, so it isn't bound, and would last only while they can't move."], "host_crystal": {"space_group": "P6_3/m", "a_b_c_Å": {"HSE06": [7.598, 7.598, 2.903], "DD-r²SCAN": [7.566, 7.566, 2.892], "r²SCAN": [7.605, 7.605, 2.906]}, "volume_per_atom_Å3": {"HSE06": 10.36, "DD-r²SCAN": 10.24, "r²SCAN": 10.4}, "bulk_modulus_GPa": {"HSE06": 257, "DD-r²SCAN": 269, "r²SCAN": 254}, "elastic_constants_in_HSE06_GPa": {"C11": 439, "C12": 199, "C13": 116, "C33": 571, "C44": 109, "C66": 120}, "band_gap_eV": {"HSE06": 5.78, "DD-r²SCAN": 7.01, "r²SCAN": 4.99}, "gap_under_pressure_meV_per_GPa": {"HSE06": 13.8, "DD-r²SCAN": 14.1, "r²SCAN": 14.4}, "dipole_to_add_per_unit_charge_for_the_conduction_band_in_HSE06_eV": [-4.3, -4.3, 21.1, 0.0, 0.0, 0.0]}, "states": [{"charge": 2, "net_spin_μB": 0, "structure_in_HSE06": {"point_group_within_0.1_Å": "3", "in_words": "One C has 1 N at 1.67 Å and 3 Si at 1.92 Å, and lies 0.62 Å from a site of N, which in the perfect crystal has 3 neighbours at a mean 1.73 Å. One H lies between the sites, with 1 N at 1.02 Å. The host's other largest moves are N by 0.61 Å.", "nearest_atoms_Å": ["C 0.00 0.00 -1.15", "H 0.00 0.00 1.15", "N 0.00 0.00 2.17", "N 0.00 0.00 -2.82", "Si 0.20 1.83 -0.61", "Si 1.49 -1.09 -0.61", "Si -1.68 -0.74 -0.61"]}, "Bader_charges_and_volumes_in_HSE06": "C -1.84 e and 13.6 Å³; H +0.36 e and 2.3 Å³; the perfect host's N -2.39 e and 15.7 Å³; the perfect host's Si +3.19 e and 3.2 Å³", "elastic_dipole_eV": {"HSE06": [14.0, 14.0, -10.0, 0.0, 0.0, 0.0], "DD-r²SCAN": [14.6, 14.6, -10.3, 0.0, 0.0, 0.0], "r²SCAN": [14.5, 14.5, -9.4, 0.0, 0.0, 0.0]}, "relaxation_volume_Å3": {"HSE06": 4.1, "DD-r²SCAN": 4.1, "r²SCAN": 4.5}, "relaxation_volume_with_the_Fermi_level_at_the_conduction_band_Å3": {"HSE06": 8.6, "DD-r²SCAN": 8.6, "r²SCAN": 9.1}, "slopes_of_the_formation_energy": {"meV_per_%_of_biaxial_strain": {"(0 0 1)": {"HSE06": -322, "DD-r²SCAN": -334, "r²SCAN": -327}}, "meV_per_%_of_strain_under_uniaxial_stress": {"[1 0 0], [1 1 0], [0 1 0]": {"HSE06": -93, "DD-r²SCAN": -96, "r²SCAN": -94}}}}, {"charge": 0, "net_spin_μB": 0, "structure_in_HSE06": {"point_group_within_0.1_Å": "m", "in_words": "One C has 1 H at 1.10 Å and 3 Si at 1.82 Å, and lies 0.23 Å from a site of N, which in the perfect crystal has 3 neighbours at a mean 1.73 Å. One H lies between the sites, with 1 C at 1.10 Å.", "nearest_atoms_Å": ["C -0.29 -0.47 0.00", "H 0.29 0.47 0.00", "Si -1.28 -0.19 -1.50", "Si -1.28 -0.19 1.50", "Si 1.25 -1.44 0.00"]}, "Bader_charges_and_volumes_in_HSE06": "C -2.25 e and 14.7 Å³; H +0.04 e and 5.3 Å³", "elastic_dipole_eV": {"HSE06": [7.0, 5.8, 7.7, 0.0, 0.0, -3.7], "DD-r²SCAN": [7.3, 6.0, 8.0, 0.0, 0.0, -3.9], "r²SCAN": [7.0, 5.7, 7.6, 0.0, 0.0, -3.8]}, "relaxation_volume_Å3": {"HSE06": 4.2, "DD-r²SCAN": 4.2, "r²SCAN": 4.3}, "slopes_of_the_formation_energy": {"meV_per_%_of_biaxial_strain": {"(0 0 1)": {"HSE06": -97, "DD-r²SCAN": -101, "r²SCAN": -97}}, "meV_per_%_of_strain_under_uniaxial_stress": {"[1 0 0]": {"HSE06": -37, "DD-r²SCAN": -39, "r²SCAN": -37}, "[1 1 0]": {"HSE06": 22, "DD-r²SCAN": 24, "r²SCAN": 23}, "[0 1 0]": {"HSE06": -69, "DD-r²SCAN": -73, "r²SCAN": -70}}}}, {"charge": -2, "net_spin_μB": 0, "structure_in_HSE06": {"point_group_within_0.1_Å": "m", "in_words": "One H lies between the sites, with 2 Si at 1.59 Å. One C has 3 Si at 1.73 to 1.75 Å, and lies on a site of N, which in the perfect crystal has 3 neighbours at a mean 1.73 Å.", "nearest_atoms_Å": ["H 0.88 0.72 0.00", "C -0.88 -0.72 0.00", "Si 1.69 1.20 1.28", "Si 1.69 1.20 -1.28", "Si -2.45 0.01 0.00", "Si -0.03 -1.17 1.46", "Si -0.03 -1.17 -1.46"]}, "Bader_charges_and_volumes_in_HSE06": "H -0.79 e and 4.5 Å³; C -2.88 e and 19.1 Å³", "elastic_dipole_eV": {"HSE06": [13.7, 12.9, 11.1, 0.0, 0.0, -6.1], "DD-r²SCAN": [14.2, 13.5, 11.5, 0.0, 0.0, -6.5], "r²SCAN": [14.0, 13.4, 11.0, 0.0, 0.0, -6.3]}, "relaxation_volume_Å3": {"HSE06": 7.9, "DD-r²SCAN": 7.8, "r²SCAN": 8.1}, "relaxation_volume_with_the_Fermi_level_at_the_conduction_band_Å3": {"HSE06": 3.4, "DD-r²SCAN": 3.3, "r²SCAN": 3.5}, "slopes_of_the_formation_energy": {"meV_per_%_of_biaxial_strain": {"(0 0 1)": {"HSE06": -220, "DD-r²SCAN": -231, "r²SCAN": -229}}, "meV_per_%_of_strain_under_uniaxial_stress": {"[1 0 0]": {"HSE06": -69, "DD-r²SCAN": -71, "r²SCAN": -70}, "[1 1 0]": {"HSE06": 15, "DD-r²SCAN": 17, "r²SCAN": 14}, "[0 1 0]": {"HSE06": -136, "DD-r²SCAN": -145, "r²SCAN": -142}}}}], "levels": [{"transition": "(+2/0)", "notes": ["These charges' lowest forms are different centres, on unlike sites. So this level and its shifts hold only if the defect can move from one to the other.", "In r²SCAN it lies outside the gap."], "above_the_valence_band_eV": {"HSE06": 0.08, "DD-r²SCAN": 0.5, "r²SCAN": -0.61}, "growth_of_its_distance_from_the_valence_band_meV_per_GPa": {"HSE06": 0, "DD-r²SCAN": 0, "r²SCAN": -1}, "growth_of_its_distance_from_the_conduction_band_meV_per_GPa": {"HSE06": 13, "DD-r²SCAN": 14, "r²SCAN": 15}}, {"transition": "(0/-2)", "above_the_valence_band_eV": {"HSE06": 4.6, "DD-r²SCAN": 5.23, "r²SCAN": 3.95}, "growth_of_its_distance_from_the_valence_band_meV_per_GPa": {"HSE06": 11, "DD-r²SCAN": 11, "r²SCAN": 12}, "growth_of_its_distance_from_the_conduction_band_meV_per_GPa": {"HSE06": 2, "DD-r²SCAN": 3, "r²SCAN": 2}}], "agreement_of_the_methods": "Each of the defect's volumes and slopes has 3 methods. Of the 17 that aren't close to zero, they agree on every sign, and their range is a median 5% of the largest size. They agree on the order of the charges' volumes.", "series_in_HSE06": {"hydrostatic_pressure": {"volume_change_%": [-1.5, 0.0, 1.5], "pressure_GPa": [3.96, 0.0, -3.74], "band_gap_eV": [5.837, 5.784, 5.731], "charge_+2": {"change_in_formation_energy_meV": [98, 0, -103], "the_same_at_the_conduction_band_meV": [205, 0, -209], "mean_distance_from_C_to_its_1_nearest_N_Å": [1.663, 1.674, 1.686], "mean_distance_from_H_to_its_1_nearest_N_Å": [1.022, 1.023, 1.023]}, "charge_0": {"change_in_formation_energy_meV": [102, 0, -102], "mean_distance_from_C_to_its_1_nearest_H_Å": [1.104, 1.104, 1.105], "mean_distance_from_H_to_its_1_nearest_C_Å": [1.104, 1.104, 1.105]}, "charge_-2": {"change_in_formation_energy_meV": [189, 0, -190], "mean_distance_from_H_to_its_2_nearest_Si_Å": [1.585, 1.588, 1.59], "mean_distance_from_C_to_its_3_nearest_Si_Å": [1.736, 1.744, 1.751]}, "(+2/0)_between_different_centres_above_the_valence_band_eV": [0.083, 0.081, 0.081], "(0/-2)_above_the_valence_band_eV": [4.64, 4.596, 4.552]}, "biaxial_strain_on_(0 0 1)": {"strain_%": [-2.0, -1.0, 0.0, 1.0, 2.0], "stress_GPa": [-12.24, -6.02, 0.0, 5.8, 11.34], "volume_change_per_unit_strain": 1.59, "band_gap_eV": [5.433, 5.61, 5.784, 5.918, 5.763], "rise_of_the_valence_top_beyond_its_mean_slope_meV": [2, 1, 0, 1, 4], "charge_+2": {"change_in_formation_energy_meV": [596, 313, 0, -339, -698], "the_same_at_the_conduction_band_meV": [-106, -35, 0, -71, -739], "mean_distance_from_C_to_its_1_nearest_N_Å": [1.656, 1.666, 1.674, 1.681, 1.685], "mean_distance_from_H_to_its_1_nearest_N_Å": [1.02, 1.021, 1.023, 1.024, 1.025]}, "charge_0": {"change_in_formation_energy_meV": [195, 97, 0, -96, -190], "mean_distance_from_C_to_its_1_nearest_H_Å": [1.104, 1.104, 1.104, 1.104, 1.105], "mean_distance_from_H_to_its_1_nearest_C_Å": [1.104, 1.104, 1.104, 1.104, 1.105]}, "charge_-2": {"change_in_formation_energy_meV": [408, 212, 0, -224, -460], "mean_distance_from_H_to_its_2_nearest_Si_Å": [1.611, 1.596, 1.588, 1.581, 1.577], "mean_distance_from_C_to_its_3_nearest_Si_Å": [1.731, 1.737, 1.744, 1.75, 1.757]}, "(+2/0)_between_different_centres_above_the_valence_band_eV": [-0.12, -0.027, 0.081, 0.202, 0.335], "notes": ["At -2% and -1%, (+2/0) lies in the valence band, so the charge +2 isn't stable in the gap there, though the supercell holds it."], "(0/-2)_above_the_valence_band_eV": [4.703, 4.654, 4.596, 4.532, 4.462]}, "uniaxial_stress_along_[1 0 0]_unless_another_is_named": {"strain_%": [-1.0, 0.0, 1.0], "stress_GPa": [-3.38, 0.0, 3.43], "volume_change_per_unit_strain": 0.46, "band_gap_eV": [5.732, 5.784, 5.831], "charge_+2": {"change_in_formation_energy_meV": [94, 0, -94], "the_same_at_the_conduction_band_meV": [-10, 0, 0], "mean_distance_from_C_to_its_1_nearest_N_Å": [1.672, 1.674, 1.676], "mean_distance_from_H_to_its_1_nearest_N_Å": [1.022, 1.023, 1.023]}, "charge_0": {"direction": ["[1 1 0]", null, "[0 1 0]"], "change_in_formation_energy_meV": [-22, 0, -67], "mean_distance_from_C_to_its_1_nearest_H_Å": [1.105, 1.104, 1.105], "mean_distance_from_H_to_its_1_nearest_C_Å": [1.105, 1.104, 1.105]}, "charge_-2": {"direction": ["[1 1 0]", null, "[0 1 0]"], "change_in_formation_energy_meV": [-21, 0, -142], "mean_distance_from_H_to_its_2_nearest_Si_Å": [1.592, 1.588, 1.591], "mean_distance_from_C_to_its_3_nearest_Si_Å": [1.745, 1.744, 1.747]}, "(+2/0)_between_different_centres_above_the_valence_band_eV": [0.023, 0.081, 0.094], "(0/-2)_above_the_valence_band_eV": [4.597, 4.596, 4.559]}}, "run_times": ["HSE06 relaxation and search for lower states of the perfect supercell, in the DFT code (168 atoms): 25 s on one H200.", "HSE06 relaxation and search for lower states, in the DFT code, 3 runs (169 atoms): 23 s each on one H200.", "HSE06 relaxations and searches for lower states under strain of the perfect supercell, in the DFT code, 4 runs (168 atoms): 36 to 72 s each on one H200.", "HSE06 relaxations and searches for lower states under strain, in the DFT code, 3 runs (169 atoms): 122 to 136 s each on one H200.", "HSE06 relaxations and searches for lower states under strain of the perfect supercell, in the DFT code (168 atoms): 38 s on one H100.", "DD-r²SCAN relaxation and search for lower states of the perfect supercell, in the DFT code (168 atoms): 33 s on one H100.", "DD-r²SCAN relaxation and search for lower states, in the DFT code, 3 runs (169 atoms): 1,606 to 5,188 s each on 8 vCPUs (Intel Xeon).", "r²SCAN relaxation and search for lower states of the perfect supercell, in the DFT code (168 atoms): 95 s on 8 vCPUs (AMD EPYC).", "r²SCAN relaxation and search for lower states, in the DFT code, 3 runs (169 atoms): 135 to 363 s each on 8 vCPUs (Intel Xeon)."]}